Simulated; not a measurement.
{"series": "Pairs of Ge on a site of Zr with a defect on a site of O in monoclinic ZrO2, at the charge -1", "what_changes": "the partner", "about": "These values are gathered from the members' own records, and the series may have further members that aren't given here. A pair of members is compared in the methods that have both. The methods disagree on it if two put it in opposite orders, each by more than any stated margin, and it's otherwise too close to tell if one is within that margin. Signs are counted likewise. A percentage is null where the mean size is within the margin. Agreement between methods doesn't show that they're right.", "quantities": [{"quantity": "the relaxation volume with the Fermi level tied to the valence band's edge, in Å³", "methods_and_checks": ["Plane-wave PAW DFT, from supercells' stresses, with each method on its own lattice. Against measurements, and as a share of their mean size, HSE06 missed the volumes of 12 dopants in Si, Ge, GaAs and diamond by 20% on average, the pressure shifts of 16 levels in Si, Ge, GaAs and InP by 19%, and the traceless dipoles of 6 defects in Si and diamond by 26%, with every clear sign right. Most of those levels' shifts are largely the band's own. No other host was checked, and so no oxide or nitride."], "members": [{"member": "Cl on a site of O", "HSE06": 11.2, "DD-r²SCAN": 9.2, "r²SCAN": 9.8}, {"member": "F on a site of O", "HSE06": 7.5, "DD-r²SCAN": 9.6, "r²SCAN": 9.2}, {"member": "N on a site of O", "HSE06": 0.5, "DD-r²SCAN": 3.0, "r²SCAN": 2.7}, {"member": "a vacancy of O", "HSE06": 3.3, "DD-r²SCAN": 5.2, "r²SCAN": 4.9}], "agreement": {"margin": 0.7, "all methods": {"on_each_member's_sign": {"agree": 3, "disagree": 0, "too_close_to_tell": 1}, "on_each_pair's_order": {"agree": 5, "disagree": 0, "too_close_to_tell": 1}}, "DD-r²SCAN against HSE06": {"on_each_member's_sign": {"agree": 3, "disagree": 0, "too_close_to_tell": 1}, "on_each_pair's_order": {"agree": 5, "disagree": 0, "too_close_to_tell": 1}, "mean_difference": 1.12, "mean_absolute_difference_as_percent_of_the_mean_size": 37.8, "mean_absolute_difference_in_changes_between_members_as_percent_of_their_mean_size": 37.7}, "r²SCAN against HSE06": {"on_each_member's_sign": {"agree": 3, "disagree": 0, "too_close_to_tell": 1}, "on_each_pair's_order": {"agree": 5, "disagree": 0, "too_close_to_tell": 1}, "mean_difference": 1.03, "mean_absolute_difference_as_percent_of_the_mean_size": 30.7, "mean_absolute_difference_in_changes_between_members_as_percent_of_their_mean_size": 30.0}}}]}